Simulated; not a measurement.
{"series": "Adsorption of ZrCl4 on bare TiO₂ and SrTiO₃", "what_changes": "the form and face", "about": "These values are gathered from the members' own records, and the series may have further members that aren't given here. A pair of members is compared in the methods that have both. The methods disagree on it if two put it in opposite orders, each by more than any stated margin, and it's otherwise too close to tell if one is within that margin. Signs are counted likewise. A percentage is null where the mean size is within the margin. Agreement between methods doesn't show that they're right.", "quantities": [{"quantity": "adsorption energy, in eV", "methods_and_checks": ["Plane-wave PAW DFT, with one adsorbate in a periodic slab's cell. A learned potential proposed the poses, r²SCAN+rVV10 relaxed the best, and the other functionals took its lowest structure, which they relaxed again on metals and left as it was elsewhere, so another form may be lower in them. Each value is for the lowest structure found in which the adsorbate stays whole, counted from the clean slab and the free adsorbate, and is negative for binding. A member that reacted in every start, or in effect in its lowest structure, is missing. Reactions weren't searched for and no barrier was calculated, so a member with no remark on a lower product may be only metastable too. Members can also differ in their cell, as each one's coverage shows, and unlike surfaces in their slab's thickness and in how fully they're ended."], "members": [{"member": "bare rutile TiO₂(110)", "note": "0.9 per nm²; Zr bonded to the surface's O at 2.10 Å; the search also met a lower product of a reaction, at -3.08 eV in r²SCAN+rVV10; its class is unchecked against measurements", "r²SCAN+rVV10": -2.27, "rev-vdW-DF2": -1.86, "RPBE-D3": -1.58, "HSE06-D3": -2.59, "ωB97M-V": -2.41}, {"member": "bare anatase TiO₂(101)", "note": "0.9 per nm²; Zr bonded to the surface's O at 2.09 Å; its class is unchecked against measurements", "r²SCAN+rVV10": -2.67, "rev-vdW-DF2": -2.14, "RPBE-D3": -1.64, "HSE06-D3": -2.95, "ωB97M-V": -2.76}, {"member": "bare anatase TiO₂(001)", "note": "0.8 per nm²; Zr bonded to the surface's O at 1.99 Å, with 1 Ti–O bond of the slab opened; counted from a metastable form of the clean slab; its class is unchecked against measurements", "r²SCAN+rVV10": -4.1, "rev-vdW-DF2": -3.46, "RPBE-D3": -2.94, "HSE06-D3": -4.48, "ωB97M-V": -4.13}, {"member": "bare tetragonal SrTiO₃(001), TiO₂-ended", "note": "0.8 per nm²; Zr bonded to the surface's Sr at 3.18 Å; its class is unchecked against measurements", "r²SCAN+rVV10": -5.4, "rev-vdW-DF2": -4.74, "RPBE-D3": -4.11, "HSE06-D3": -5.91, "ωB97M-V": -5.61}, {"member": "bare tetragonal SrTiO₃(001), SrO-ended", "note": "0.8 per nm²; Zr bonded to the surface's O at 1.85 Å, with 1 Ti–O bond of the slab opened; its class is unchecked against measurements", "r²SCAN+rVV10": -4.58, "rev-vdW-DF2": -4.18, "RPBE-D3": -4.3, "HSE06-D3": -5.07, "ωB97M-V": -4.8}], "agreement": {"margin": 0.05, "all methods": {"on_each_member's_sign": {"agree": 5, "disagree": 0}, "on_each_pair's_order": {"agree": 9, "disagree": 1}}, "rev-vdW-DF2 against r²SCAN+rVV10": {"on_each_member's_sign": {"agree": 5, "disagree": 0}, "on_each_pair's_order": {"agree": 10, "disagree": 0}, "mean_difference": 0.528, "mean_absolute_difference_as_percent_of_the_mean_size": 13.9, "mean_absolute_difference_in_changes_between_members_as_percent_of_their_mean_size": 9.2}, "RPBE-D3 against r²SCAN+rVV10": {"on_each_member's_sign": {"agree": 5, "disagree": 0}, "on_each_pair's_order": {"agree": 9, "disagree": 1}, "mean_difference": 0.89, "mean_absolute_difference_as_percent_of_the_mean_size": 23.4, "mean_absolute_difference_in_changes_between_members_as_percent_of_their_mean_size": 30.5}, "HSE06-D3 against r²SCAN+rVV10": {"on_each_member's_sign": {"agree": 5, "disagree": 0}, "on_each_pair's_order": {"agree": 10, "disagree": 0}, "mean_difference": -0.396, "mean_absolute_difference_as_percent_of_the_mean_size": 10.4, "mean_absolute_difference_in_changes_between_members_as_percent_of_their_mean_size": 7.7}, "ωB97M-V against r²SCAN+rVV10": {"on_each_member's_sign": {"agree": 5, "disagree": 0}, "on_each_pair's_order": {"agree": 10, "disagree": 0}, "mean_difference": -0.138, "mean_absolute_difference_as_percent_of_the_mean_size": 3.6, "mean_absolute_difference_in_changes_between_members_as_percent_of_their_mean_size": 6.1}}}]}